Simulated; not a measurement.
{"reaction": "MoCp2Cl2 + SiH4 → Mo(SiH3)Cp2Cl + HCl", "what": "Silylation in the gas: the SiH3 of SiH4 takes the place of Cl on Mo, and that leaves with its H.", "abbreviations": {"Cp": "cyclopentadienyl, C5H5"}, "about": "One reaction of two uncharged molecules in the gas. The first is a precursor for atomic layer or chemical vapour deposition, a fragment of one or the product of its earlier exchanges, and the other a co-reactant, etchant, by-product or radical that it may meet. Such reactions run where doses overlap, and are only analogues of those on a surface. The reaction was listed by rule, so the same pair may react faster in another way, and its molecules may never have been made. Each is taken as a monomer, though some, such as BH3 and many of Al's, dimerise. Formulas show which atoms are joined, and no multiple bonds.", "method": {"program": "PySCF 2.15.1, in Gaussian basis sets with density fitting. Elements beyond Kr have scalar-relativistic core potentials, and lighter ones no relativity.", "search": "The learned potential OrbMol-v2 searched each molecule's shapes, conformers and spins. It sought the path from random guesses with the bonds half made, and by drawing the free molecules together, and followed each saddle down on both sides. Isomers of one complex are taken to interconvert freely.", "structures": "The lowest few forms of each molecule and the lowest path's saddles were relaxed in ωB97X-D3(BJ), in def2-TZVP with def2-SVP on C and H. So were that path's intermediates, and the reactants' complex and the deepest one where the potential binds them by over 34 kJ/mol, in one whole spin. That functional also gave the harmonic vibrations (by finite differences), the dipoles, the Mayer bond orders and the Hirshfeld charges, whose free atoms are spherical, spin-restricted Hartree–Fock ones.", "energies": "Single points on those structures in def2-TZVPD, with no counterpoise correction. ωB97M-V is the main method, and each molecule has the spin that is lowest in it. Open shells are unrestricted, and so is a singlet saddle, pair's complex or molecule with a partly filled d shell, where ωB97X-D3(BJ) finds that lower. Those states were tested for stability only in that functional, from which the others start. The d⁰ molecules of Cr, Ru and Os were tested too, unless a doubt says otherwise, but are taken as open shells only where all four functionals prefer that by 8 kJ/mol or more, since exact exchange favours it. Other singlet molecules are restricted and untested. r²SCAN has no exact exchange, and usually puts barriers too low. Spin–orbit coupling is left out, but for the levels of free O, OH and halogen atoms, which are from separate first-order PBE0 runs in our DFT code.", "thermal_terms": "Ideal gases at 1 bar, of rigid rotors with unscaled harmonic vibrations, each in one conformer. The entropy of modes under about 100 cm⁻¹ is damped by Grimme's formula. All the methods share these terms."}, "known_errors": ["Against measurements on small molecules, ωB97M-V missed three of our five marks. Its reaction enthalpies are off by 7 kJ/mol on average (8%) in 27 cases with no transition metal, which passed, and by 20 (24%) in 14 with one, which missed. Its 16 rates of abstraction are off threefold on average, which passed. Its 12 other rates are off twentyfold, and their changes between like cases by 106%, which missed. The worst are its only two of transition metals: Ti(NMe2)4 with NH3 is ten million times too slow, for no known reason, and Fe(CO)4 with H2, which changes spin, 20,000 times too fast. Its 20 activation energies are off by 7 kJ/mol (42%), which missed. In that order CCSD(T), which lacks that Ti case, is off by 6%, 16%, elevenfold, eightfold and 21%. Four more cases have no calculated rate. Nearly all the rates are of silanes and germanes, and none is of Mo, W, Ru, Rh or Ir, nor of an exchange between centres, a silylation, an addition to an oxo or a transfer of O.", "In 47 random cases with a rate, most of them small, a separate search from other random starts gave one over ten times higher in 1 (2%), by 300,000 times, and over ten times lower in 2.", "DFT refines only the potential's lowest saddle for a stage, unless that fails. "], "molecules": {"MoCp2Cl2": {"spin": "singlet", "reacting_bonds": ["Mo–Cl 2.44 Å, order 0.91"], "charges_e": ["Mo +0.50"], "dipole_D": 7.45, "symmetry_number": 1}, "SiH4": {"spin": "singlet", "reacting_bonds": ["H–Si 1.48 Å, order 0.96"], "dipole_D": 0.0, "symmetry_number": 12}, "Mo(SiH3)Cp2Cl": {"spin": "singlet", "reacting_bonds": ["Mo–Si 2.51 Å, order 0.83"], "charges_e": ["Mo +0.39"], "dipole_D": 5.63, "symmetry_number": 1}, "HCl": {"spin": "singlet", "reacting_bonds": ["H–Cl 1.28 Å, order 0.99"], "dipole_D": 1.26, "symmetry_number": 1}}, "reaction_enthalpy_at_298_K_kJ_mol": {"ωB97M-V": 12.9, "PW6B95-D3(BJ)": 11.4, "PBE0-D3(BJ)": 3.1, "r²SCAN-D4": 21.7, "range": "18.6 kJ/mol, 152% of their mean size", "signs": "agree"}, "of_which_zero_point_kJ_mol": 1.1, "ωB97M-V_reaction_free_energy_at_1_bar_kJ_mol": {"100 °C": 20.2, "200 °C": 22.0, "300 °C": 23.7, "400 °C": 25.3}, "paths": [{"whole_spin": "singlet", "tries": 300, "path": "The lowest found, which DFT didn't confirm whole, so it has no rate. A lower one may exist.", "stages": [{"no_saddle_in_DFT": "The potential has one between the reactants' complex and the products' complex. DFT converged one from it, but its descents didn't reach those minima.", "electronic_energy_of_the_potentials_saddle_over_the_free_reactants_kJ_mol": {"ωB97M-V": 144.2, "PW6B95-D3(BJ)": 134.3, "PBE0-D3(BJ)": 141.6, "r²SCAN-D4": 140.3, "range": "9.9 kJ/mol, 7% of their mean size", "signs": "agree"}}]}], "run_times": ["search over shapes, conformers and spins, with the learned potential OrbMol-v2, 3 runs (2 to 23 atoms): 10 to 329 s each on 4 vCPUs (AMD EPYC, Intel Xeon).", "ωB97X-D3(BJ) relaxations and vibrations, and single points in four functionals, in PySCF, 2 runs (23 to 26 atoms): 3,498 to 6,556 s each on 16 vCPUs (Intel Xeon).", "ωB97X-D3(BJ) relaxations and vibrations, and single points in four functionals, in PySCF, 2 runs (2 to 5 atoms): 8 to 24 s each on 4 vCPUs (AMD EPYC).", "search over shapes, conformers and spins, with the learned potential OrbMol-v2 (26 atoms): 151 s on 16 vCPUs (Intel Xeon).", "search for a reaction's path, with the learned potential OrbMol-v2, 2 runs (28 atoms): 2,114 to 3,572 s each on 16 vCPUs (AMD EPYC).", "ωB97X-D3(BJ) saddle search and vibrations, and single points in four functionals, in PySCF (28 atoms): 11,061 s on 16 vCPUs (AMD EPYC)."]}